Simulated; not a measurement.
{"series": "Selective deposition: Hf(NMe₂)₄ [tetrakis(dimethylamido)hafnium] on a layer of nPrCOOH [butanoic acid] on each surface", "what_changes": "the surface", "about": "These values are gathered from the members' own records, and the series may have further members that aren't given here. A pair of members is compared in the methods that have both. The methods disagree on it if two put it in opposite orders, each by more than any stated margin, and it's otherwise too close to tell if one is within that margin. Signs are counted likewise. A percentage is null where the mean size is within the margin. Agreement between methods doesn't show that they're right.", "quantities": [{"quantity": "the whole precursor's adsorption energy on the full layer, in eV", "methods_and_checks": ["Plane-wave PAW DFT on slabs in the DFT code. Learned potentials proposed the structures, r²SCAN+rVV10 converged them, and any other method is a single point on those. Energies have no zero-point terms. Each member has the fastest of its searched reactions, by transition-state theory at 250 °C and 10 Pa, so the sort can change along the series. A product can fall back until its by-product leaves, or until a further step uses it up, which is assumed to take a second. An H atom that splits off an arriving molecule on a metal is assumed not to return. The layer is one packing in a small periodic cell, on an ideal slab, and a missing molecule repeats in every cell. A real layer has a range of gaps, and boundaries and dirt, and can spread aside to make room. A co-reactant can also change it, as by hydrolysing a silane's remaining ligands. So these numbers don't say whether a real film grows. No barrier in a layer has been checked against a measurement. Forty cases on layers were searched again, from another seed and with twice the effort. In r²SCAN+rVV10, 76 bound states moved by 0.06 eV on average (5% of the binding), and three were lower by 0.2 to 0.9 eV. 126 reactions' tops moved by 0.15 eV (13% of their mean distance from the gas's level): 12 were lower by 0.2 to 1.3 eV, and 14 higher by 0.2 to 1.0. So the fastest rate at 250 °C moved over a hundredfold on 17 of 75 faces. Both searches share their potentials and their rules for sites, and can miss the same path. These are calculated steps on ideal slabs, and no forecast of whether or where a film grows, even where the methods agree. A rule that we built on such steps called 22 of 50 published cases of selective deposition rightly (44%), where always saying “no selectivity” gets 25."], "members": [{"member": "amorphous HfO₂ with 6.7 OH per nm²", "r²SCAN+rVV10": -0.7, "rev-vdW-DF2": -0.63, "optB88-vdW": -0.97, "HSE06-D3(BJ)": -0.72, "ωB97M-V": -0.81}, {"member": "amorphous SiO₂ with 4.1 OH per nm²", "r²SCAN+rVV10": -0.84, "rev-vdW-DF2": -0.75, "optB88-vdW": -1.18, "HSE06-D3(BJ)": -0.84, "ωB97M-V": -0.97}, {"member": "amorphous Si₃N₄ with 4.3 NH₂ and 4.3 NH per nm²", "r²SCAN+rVV10": -0.73, "rev-vdW-DF2": -0.68, "optB88-vdW": -1.03, "HSE06-D3(BJ)": -0.78, "ωB97M-V": -0.81}, {"member": "bare W(110)", "r²SCAN+rVV10": -0.98, "rev-vdW-DF2": -0.78, "optB88-vdW": -1.2}]}, {"quantity": "the energy of the fastest reaction's top on the full layer, from the reactants, in eV"}, {"quantity": "the whole precursor's adsorption energy on the layer with one molecule missing, in eV", "methods_and_checks": ["Plane-wave PAW DFT on slabs in the DFT code. Learned potentials proposed the structures, r²SCAN+rVV10 converged them, and any other method is a single point on those. Energies have no zero-point terms. Each member has the fastest of its searched reactions, by transition-state theory at 250 °C and 10 Pa, so the sort can change along the series. A product can fall back until its by-product leaves, or until a further step uses it up, which is assumed to take a second. An H atom that splits off an arriving molecule on a metal is assumed not to return. The layer is one packing in a small periodic cell, on an ideal slab, and a missing molecule repeats in every cell. A real layer has a range of gaps, and boundaries and dirt, and can spread aside to make room. A co-reactant can also change it, as by hydrolysing a silane's remaining ligands. So these numbers don't say whether a real film grows. No barrier in a layer has been checked against a measurement. Forty cases on layers were searched again, from another seed and with twice the effort. In r²SCAN+rVV10, 76 bound states moved by 0.06 eV on average (5% of the binding), and three were lower by 0.2 to 0.9 eV. 126 reactions' tops moved by 0.15 eV (13% of their mean distance from the gas's level): 12 were lower by 0.2 to 1.3 eV, and 14 higher by 0.2 to 1.0. So the fastest rate at 250 °C moved over a hundredfold on 17 of 75 faces. Both searches share their potentials and their rules for sites, and can miss the same path. These are calculated steps on ideal slabs, and no forecast of whether or where a film grows, even where the methods agree. A rule that we built on such steps called 22 of 50 published cases of selective deposition rightly (44%), where always saying “no selectivity” gets 25."], "members": [{"member": "amorphous HfO₂ with 6.7 OH per nm²", "r²SCAN+rVV10": -0.86, "rev-vdW-DF2": -0.72, "optB88-vdW": -1.14, "HSE06-D3(BJ)": -0.9, "ωB97M-V": -1.0}, {"member": "amorphous SiO₂ with 4.1 OH per nm²", "r²SCAN+rVV10": -1.03, "rev-vdW-DF2": -0.82, "optB88-vdW": -1.28, "HSE06-D3(BJ)": -0.91, "ωB97M-V": -1.09}, {"member": "amorphous Si₃N₄ with 4.3 NH₂ and 4.3 NH per nm²", "r²SCAN+rVV10": -0.78, "rev-vdW-DF2": -0.67, "optB88-vdW": -0.97, "HSE06-D3(BJ)": -0.74, "ωB97M-V": -0.83}, {"member": "bare W(110)", "r²SCAN+rVV10": -1.24, "rev-vdW-DF2": -1.09, "optB88-vdW": -1.52}]}, {"quantity": "the energy of the fastest reaction's top on the layer with one molecule missing, from the reactants, in eV"}]}